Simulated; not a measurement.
{"formula": "Fr2SrTa2O7", "space_group": "I4/mmm", "property": "band gap", "method": {"name": "HSE06, without phonons or spin–orbit coupling, but for the values that name the coupling", "program": "dft", "known_error": "In our tests on 25 oxides of early transition metals to which it gave 2 to 4 eV, HSE06 missed the measured gap, mostly an edge of absorption, by 0.4 eV on average, and was usually too wide."}, "notes": ["The change that spin–orbit coupling makes to the gap is from HSE06 made self-consistent with it.", "Coordinates of k are in the reciprocal axes of the conventional cell.", "The remaining notes are on the crystal's structure and ground state.", "Nearly all the compounds of Fr from which the hull is built are copies of like elements' compounds, so a missing competing phase is likelier than usual."], "values": {"band_gap_eV": 3.56, "gap_type": "indirect", "valence_top_at": "zone-boundary point k = (0.5, 0.5, 0)", "conduction_bottom_at": "Γ", "least_direct_gap_eV": 4.19, "least_direct_gap_at": "Γ", "band_gap_with_spin_orbit_eV": 3.51, "least_direct_gap_with_spin_orbit_eV": 4.08}, "structure": {"cell": {"a": 4.017, "c": 25.397}, "sites": [["Fr", "4e", 0, 0, 0.1875], ["Sr", "2a", 0, 0, 0], ["Ta", "4e", 0, 0, 0.4181], ["O", "2b", 0, 0, 0.5], ["O", "4e", 0, 0, 0.3451], ["O", "8g", 0, 0.5, 0.0746]], "relaxed_in": "r²SCAN", "starting_structure": "a guess, made by putting other elements into another crystal's structure, with its cell estimated from like compounds, by learned potentials and a fit to DFT's volumes"}, "ground_state": {"method": "r²SCAN", "program": "dft", "energy_above_hull_meV_per_atom": 0, "band_gap_eV": 2.58, "band_gap_with_spin_orbit_eV": 2.55, "magnetic_order": "none"}, "run_times": {"this_property": ["HSE06 single point with band energies, 2 runs (12 atoms): 12 s (25 k-points, bands at 1 k-point) and 25 s (49 k-points, bands at 4 k-points) on 16 vCPUs (Intel Xeon).", "HSE06+SOC single point with band energies (12 atoms, 25 k-points, bands at 1 k-point): 4.8 min on 32 vCPUs (Intel Xeon).", "Together these used 2.7 vCPU-hours."]}}